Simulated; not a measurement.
{"formula": "Zr5Ir2In4", "space_group": "Pbam", "property": "plasma frequency and Fermi velocity", "method": {"name": "r²SCAN", "program": "The DFT code and BoltzTraP2 26.3.1", "known_error": "In our tests on 28 metals, its plasma frequencies missed the measured ones by 13% in the median and were mostly too high, most of all in the magnets Fe and FeSn, at 1.7 and 2.6 times the measured."}, "notes": ["BoltzTraP2 interpolated the bands from 1508 irreducible k-points. The sums over the Fermi surface are at 300 K, without spin–orbit coupling. The plasma frequency is Drude's, unscreened. All electrons are taken to have one mean free path λ, which isn't calculated. Correlations that make electrons heavier are left out."], "values": {"plasma_frequency_eV": 2.87, "rms_fermi_velocity_1e5_m_per_s": 5.17, "resistivity_times_mean_free_path_1e-16_ohm_m2": 32.6, "lowest_plasma_frequency_eV": 1.36, "highest_plasma_frequency_eV": 4.46, "resistivity_times_mean_free_path_along_best_axis_1e-16_ohm_m2": 14.3, "resistivity_times_mean_free_path_along_worst_axis_1e-16_ohm_m2": 111}, "structure": {"cell": {"a": 7.637, "b": 17.509, "c": 3.412}, "sites": [["Zr", "2a", 0, 0, 0], ["Zr", "4g", 0.1373, 0.4192, 0], ["Zr", "4g", 0.2402, 0.7225, 0], ["Ir", "4h", 0.0509, 0.307, 0.5], ["In", "4h", 0.0602, 0.851, 0.5], ["In", "4h", 0.1995, 0.5669, 0.5]], "relaxed_in": "r²SCAN", "starting_structure": "a guess, made by putting other elements into another crystal's structure, and relaxing or resizing it with learned potentials"}, "ground_state": {"method": "r²SCAN", "program": "dft", "energy_above_hull_meV_per_atom": 0, "magnetic_order": "none"}, "notes_on_the_results": {"notes": ["The plasma frequency is 4.46 eV along c, 1.71 along a and 1.36 along b, with a root mean square of 2.87. On their own k-mesh, these sums have 0.24 states per eV and atom at the Fermi level.", "The resistivity times λ is 14.3 × 10⁻¹⁶ Ω m² along c, 75.6 along a and 111 along b, with a harmonic mean of 32.6."]}, "run_times": {"this_property": ["r²SCAN single point with band energies, 10 runs (22 atoms, 108 k-points): from 24 s (bands at 96 k-points) to 1.9 min (bands at 754 k-points) on 16 vCPUs, summing to 10 min.", "BoltzTraP2, band interpolation and Boltzmann transport, 5 runs (22 atoms): from 2 s (10 bands, 45 irreducible k-points) to 14 s (11 bands, 1,508 irreducible k-points) on 4 vCPUs (AMD EPYC), summing to 26 s.", "Together these used 2.8 vCPU-hours."]}}